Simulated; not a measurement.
{"formula": "TaWB3", "space_group": "Cmcm", "property": "orbital make-up of the electronic states", "method": {"name": "r²SCAN, with Löwdin's projections of the states", "program": "our DFT code", "known_error": "In our tests on 61 crystals, our DFT code and VASP agreed within 0.05 eV on a centre and 1 point on a share nine times in ten, but another choice of orbitals often changes a share by 10 to 60% of itself, and typically moves a centre by 0.1 eV, or by 0.3 for an early metal's d and 0.7 for a metal's p."}, "notes": ["Our DFT code projects the states on free atoms' orbitals, made orthogonal by Löwdin's method, and our own script averages over energy, so counts and shares are approximate.", "A shell's centre is the mean energy of the middle 80% of its filled states, over all its element's atoms, and its marks are the means around their 10% and 90% points. Its count includes its share of the bonds, so a formally empty shell has one too.", "Energies are from the Fermi level, and states are counted down to −17 eV. A shell may have gaps between its marks, so its centre is a mean and needn't be a level. Weight in a distant band can pull a mark far out, and the centre too.", "Densities of states are of both spins, and are converged to about 5%, except beside narrow peaks and in dips. Those at the Fermi level are averaged over about 0.1 eV, so beside a steep edge they take in its tail.", "The rest of the states lies in shells that aren't named, such as most elements' outer s, or in no orbital, as between the atoms. Most metals' empty p shells aren't projected on, so their neighbours' counts and shares take in part of that weight.", "These states are calculated without spin–orbit coupling, which would split Ta 5d and W 5d."], "values": {"filled_shells": {"Ta 5d": {"electrons_per_atom": 4.0, "centre_eV": -5.04, "lower_mark_eV": -10.7, "upper_mark_eV": -1.0}, "W 5d": {"electrons_per_atom": 5.0, "centre_eV": -4.31, "lower_mark_eV": -8.6, "upper_mark_eV": -0.8}, "B 2p": {"electrons_per_atom": 2.5, "centre_eV": -6.53, "lower_mark_eV": -11.2, "upper_mark_eV": -3.3}}, "states_at_the_fermi_level_per_eV_per_atom": 0.27, "mean_states_per_eV_per_atom_in_ranges_from_the_fermi_level": {"−1.5 to 0 eV": 0.25, "−0.3 to 0 eV": 0.27, "0 to 0.3 eV": 0.27, "0 to 1.5 eV": 0.39}, "shares_at_the_fermi_level_percent": {"W 5d": 49, "Ta 5d": 30, "B 2p": 16, "the rest": 5}, "states_at_the_fermi_level_per_eV_per_atom_of_its_element": {"Ta 5d": 0.41, "W 5d": 0.65, "B 2p": 0.073}}, "structure": {"cell": {"a": 3.237, "b": 19.171, "c": 3.096}, "sites": [["Ta", "4c", 0, 0.0709, 0.25], ["W", "4c", 0, 0.7984, 0.25], ["B", "4c", 0, 0.3823, 0.25], ["B", "4c", 0, 0.4768, 0.25], ["B", "4c", 0, 0.6701, 0.25]], "relaxed_in": "r²SCAN", "starting_structure": "a guess, made by putting other elements into a structure that a learned potential had relaxed, and scaling its cell"}, "ground_state": {"method": "r²SCAN", "program": "our DFT code", "energy_above_hull_meV_per_atom": 30, "magnetic_order": "none"}, "notes_on_the_results": {"notes": ["Within 1.5 eV of the Fermi level the density of states, per eV and atom and averaged over about 0.1 eV, is highest (0.51) at +1.20 eV. Within 1.5 eV of the Fermi level it is lowest (0.17) at the lower end of that range."]}, "run_times": {"this_property": ["Our DFT code, r²SCAN single point with density of states (10 atoms, 11×11×11 k-mesh, 21×21×21 k-mesh for the density of states): 37 s on 16 vCPUs (AMD EPYC)."]}}